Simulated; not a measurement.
{"material": "R-3 MgPdF₆(01-12) on Pnma Sr₂Ge(100)", "family": "junctions of semiconductors and insulators", "design": {"substrate": "Sr2Ge", "film": "MgPdF6", "fit": 1}, "method": "Our DFT code. r²SCAN+rVV10 with PAW at 480 eV and a dipole correction, on two stoichiometric slabs that meet at one interface, in vacuum. A metal's slab is about 12 Å thick, and another's about 18 to 22 Å, or less in the densest crystals. The learned potential PET-MAD, with D3, thins the strained film, relaxes each slab's far face, and searches the placings of a few stored endings. It moves a magnetic metal, and some other magnets, only as a whole, and those thin as a usual metal does. For up to three pairs of endings, DFT then relaxes up to 6 Å on each side of the interface, with the rest of the film rigid, and the same atoms of each slab alone. The values are those of the pair with the highest work of separation less the cost of its two cuts, which is the potential's less what the bare slabs gain in DFT. Band edges are the unstrained bulk crystals' in HSE06, plus spin–orbit shifts from r²SCAN in VASP where an element is as heavy as Cu (in a magnet, only with Se, Br, Te or I). They are lined up by the atoms' potentials in each slab's middle, and followed to the interface along any field there. Where a metal's carriers enter r²SCAN's own bands, they are read just behind the relaxed atoms. The crystals were relaxed once beforehand in VASP's r²SCAN+rVV10, and PET-MAD ranked their faces.", "check_against_measurements": {"summary": "The valence offsets were compared with published measurements on 103 pairs, whatever face was measured, and the conduction offsets on 40, many of them derived from measured gaps. They were 0.91 and 0.93 eV off (root mean square). Half of the valence offsets were within 0.38 eV, but 19 missed by over 1 eV, and the worst by 3.9 eV. Sorted afterwards, those with a face that is said to be made neutral by a partly filled plane, or with a warning of a field, did no better than predicting no change, and those with a gap of over 6 eV were about 1.2 eV off. The work and the dipole are unchecked. About a fifth of the library was added after this comparison: most of its magnets, ordered alloys and semimetals, every crystal of over 24 atoms, and those with Pr, Nd or a noble gas.", "properties": {"valence offset": {"bar": "missed, with a mean error in a change of 0.92 eV, against a bar of 0.35 and 1.76 for predicting no change", "least_change_taken_as_resolved": "0.95 eV"}, "conduction offset": {"bar": "missed, with a mean error in a change of 0.70 eV, against a bar of 0.35 and 1.42 for predicting no change", "least_change_taken_as_resolved": "0.95 eV"}}}, "known_limit": "Our DFT code often warns that a k-mesh, which is shifted off Γ, lacks the crystal's symmetry. For 107 bulk crystals with that warning, the HSE06 gaps were within 0.1 eV of VASP's. Its effect on the slabs is untested.", "no_result": "In the learned potential PET-MAD the two crystals' atoms mix at once, so the search found no abrupt interface.", "run_times": ["HSE06 band edges of a bulk crystal in our DFT code, 2 runs (8 to 12 atoms): 15 to 21 s each on 16 vCPUs (Intel Xeon).", "r²SCAN+rVV10 potentials and edges of a bulk crystal in our DFT code, 2 runs (8 to 12 atoms): 7 to 14 s each on 16 vCPUs (AMD EPYC, Intel Xeon)."]}